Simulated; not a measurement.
{"formula": "Sr6Ag3Ge5", "space_group": "Cm", "property": "Bader charges", "method": {"name": "r²SCAN, with Bader's analysis of the density", "program": "our DFT code", "known_error": "In our tests on over 100 crystals, our DFT code's and VASP's mean charges of an element differed by 0.01 e in the median, and by about 0.3 e at most, in perchlorates, where our DFT code's match a calculation with all the electrons."}, "notes": ["Sites are numbered by element in the order of the structure's list, and are given only where an element's atoms differ by 0.05 e or more.", "A Bader charge is not an oxidation state: in a salt it's usually smaller, and in an alloy it also counts how the atoms share the space.", "Our own script averages the atoms' charges, and gives any maximum of the density on a bond between two like atoms of a non-metal or metalloid to those atoms.", "Electrons between the atoms, as in an electride, count as an atom's unless the density has a maximum there."], "structure": {"cell": {"a": 11.358, "b": 4.753, "c": 15.043, "beta": 110.63}, "sites": [["Sr", "2a", 0, 0, 0], ["Sr", "2a", 0.0606, 0, 0.5387], ["Sr", "2a", 0.144, 0, 0.3044], ["Sr", "2a", 0.2048, 0, 0.8467], ["Sr", "2a", 0.3462, 0, 0.1517], ["Sr", "2a", 0.8591, 0, 0.6957], ["Ag", "2a", 0.3657, 0, 0.5291], ["Ag", "2a", 0.7218, 0, 0.464], ["Ag", "2a", 0.8553, 0, 0.312], ["Ge", "2a", 0.4648, 0, 0.3821], ["Ge", "2a", 0.5019, 0, 0.8493], ["Ge", "2a", 0.566, 0, 0.6999], ["Ge", "2a", 0.6381, 0, 0.148], ["Ge", "2a", 0.7047, 0, 0.9987]], "relaxed_in": "r²SCAN", "starting_structure": "a guess, made by putting other elements into another crystal's structure, and relaxing or resizing it with learned potentials"}, "values": {"mean_charges_e": {"Sr": 1.34, "Ag": -0.61, "Ge": -1.24}, "charges_of_unlike_sites_e": {"Sr1": 1.32, "Sr2": 1.36, "Sr3": 1.37, "Sr4": 1.32, "Sr5": 1.34, "Sr6": 1.34, "Ag1": -0.65, "Ag2": -0.61, "Ag3": -0.57, "Ge1": -0.87, "Ge2": -1.27, "Ge3": -1.39, "Ge4": -1.42, "Ge5": -1.26}, "mean_basin_volumes_Å3": {"Sr": 21.0, "Ag": 27.0, "Ge": 34.6}}, "ground_state": {"method": "r²SCAN", "program": "our DFT code", "energy_above_hull_meV_per_atom": 5, "magnetic_order": "none"}, "run_times": {"this_property": ["Our DFT code, r²SCAN single point with Bader charges (14 atoms, 288 k-points): 44 s on 16 vCPUs (AMD EPYC)."]}}